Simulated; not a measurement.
{"title": "Sb dissolved in ordered TiTaN₂", "series": ["Guests in ordered TiTaN₂, between the sites", "Guests in ordered TiTaN₂, on the N site", "Guests in ordered TiTaN₂, on the Ta site", "Guests in ordered TiTaN₂, on the Ti site", "Sb in conducting nitrides, between the sites", "Sb in conducting nitrides, on a metal's site", "Sb in conducting nitrides, on a non-metal's site"], "method": "Plane-wave PAW DFT in our DFT code, in a neutral periodic cell of the ideal crystal, of fixed size, at 0 K, with no zero-point energy or spin–orbit coupling. The learned potential PET-OMat-S 1.0 proposed starting structures, and gives none of the values. r²SCAN relaxed them with quicker settings: a 2×2×2 k-mesh, a smearing of 0.2 eV, coarser grids, larger cores for a host's late metals, and plane waves that fade out around 390 eV. r²SCAN's energies are single points at those structures, on a 6×6×6 mesh (interpolated from a coarser one) with that cutoff at 510 eV and a search for lower electronic and magnetic states, and are extrapolated from a smearing of 0.1 eV to none. PBEsol, RPBE and optB86b-vdW gave single points on the coarse mesh, with spin only where r²SCAN has moments and with those structures stretched to each one's own lattice, and take r²SCAN's correction for the mesh. Tantalum has 13 valence electrons.", "definitions": "A solution energy is that of putting one guest atom in the crystal, and is positive where that costs energy. The guest comes from rhombohedral Sb. A removed host atom joins its own pure element (hexagonal close-packed Ti; body-centred cubic Ta; N₂ gas), so energies for different sites aren't for one equilibrium. A relaxation volume is by how much the defect would swell the crystal at a fixed shape (which the bulk modulus also assumes), from the cell's pressure. The strain energy is roughly what that swelling would take off the solution energy, and hasn't been taken off.", "known_errors": "These solution energies haven't been checked against measurements. In tests, a final mesh 1.6 times as dense moved 9 solution energies by 0.03 eV on average (0.9% of their size, and 0.06 eV at most). Cells of twice the size moved 15 solution energies by 0.05 eV on average (1.4% of their size, and 0.19 eV at most). VASP in our DFT code's place moved 9 solution energies by 0.01 eV on average (0.3% of their size, and 0.03 eV at most).", "host": {"name": "ordered TiTaN₂", "structure": "rock salt with its two metals in the γ-LiFeO₂ order, as a model of the random alloy", "space_group": "I4_1/amd (141)", "r²SCAN lattice constants, Å": [4.319, 4.319, 8.647], "r²SCAN bulk modulus, GPa": 322, "supercell": "128 sites, at least 12.22 Å from their images", "formation energy, eV per atom": {"r²SCAN": -1.5, "PBEsol": -1.53, "RPBE": -1.12, "optB86b-vdW": -1.53}, "r²SCAN mean Bader charges, e": {"Ti": 1.74, "Ta": 2.06, "N": -1.9}}, "sites": {"on the Ti site": {"solution energy, eV": {"against pure Ti": {"r²SCAN": 8.18, "PBEsol": 8.07, "RPBE": 7.67, "optB86b-vdW": 8.06}}, "agreement": "r²SCAN, PBEsol, RPBE and optB86b-vdW put it from 7.67 to 8.18 eV, a spread of 6% of r²SCAN's value.", "in r²SCAN": {"guest's nearest atoms' distances, Å": {"N": [2.16, 2.16, 2.16, 2.17, 2.17, 2.17]}, "guest's Bader charge, e": 2.16, "guest's Bader volume, Å³": 10.8, "guest's moment, μB": 0.0, "relaxation volume, Å³": 9.8, "those distances in the perfect crystal, Å": {"N": [2.14, 2.14, 2.16, 2.16, 2.16, 2.16]}, "guest's distance from the site, Å": 0.0, "largest move of a host atom, Å": 0.14, "strain energy of the fixed cell, eV": 0.08, "atoms around the guest (x y z from it, Å)": "N 0.00 2.16 0.00; N 0.00 -2.16 -0.01; N 0.00 0.00 2.16; N -2.17 0.00 0.01; N 2.17 0.00 0.01; N 0.00 0.00 -2.17; Ti 2.24 0.00 -2.24; Ti -2.25 0.00 -2.24; Ti 0.01 -2.26 2.24; Ti 0.00 2.25 2.24; Ta -2.24 2.26 0.01; Ta -2.24 -2.26 0.01; Ta 2.24 2.26 0.00; Ta 2.24 -2.26 0.02; Ta -2.25 0.00 2.26; Ta 2.25 0.01 2.26; Ta 0.00 2.26 -2.26; Ta 0.00 -2.25 -2.26"}}, "on the Ta site": {"solution energy, eV": {"against pure Ta": {"r²SCAN": 6.3, "PBEsol": 6.32, "RPBE": 5.98, "optB86b-vdW": 6.29}}, "agreement": "r²SCAN, PBEsol, RPBE and optB86b-vdW put it from 5.98 to 6.32 eV, a spread of 5% of r²SCAN's value.", "in r²SCAN": {"guest's nearest atoms' distances, Å": {"N": [2.15, 2.15, 2.16, 2.16, 2.16, 2.16]}, "guest's Bader charge, e": 2.2, "guest's Bader volume, Å³": 10.8, "guest's moment, μB": 0.0, "relaxation volume, Å³": 6.6, "those distances in the perfect crystal, Å": {"N": [2.16, 2.16, 2.16, 2.16, 2.19, 2.19]}, "guest's distance from the site, Å": 0.01, "largest move of a host atom, Å": 0.12, "strain energy of the fixed cell, eV": 0.03, "atoms around the guest (x y z from it, Å)": "N 0.00 -2.15 0.03; N 0.00 2.15 0.02; N 0.00 0.00 -2.16; N 2.16 0.00 0.00; N -2.16 0.00 0.00; N 0.00 0.00 2.16; Ti 0.00 -2.27 -2.19; Ti 0.01 2.26 -2.20; Ti -2.23 2.24 0.02; Ti -2.22 -2.24 0.00; Ti 2.23 2.24 0.00; Ti 2.23 -2.24 0.00; Ti -2.23 -0.01 2.24; Ti 2.22 0.00 2.25; Ta -2.23 0.01 -2.25; Ta 2.23 0.00 -2.25; Ta 0.01 2.23 2.25; Ta 0.01 -2.23 2.25"}}, "on the N site": {"solution energy, eV": {"against pure N": {"r²SCAN": 10.04, "PBEsol": 10.35, "RPBE": 9.17, "optB86b-vdW": 10.14}}, "agreement": "r²SCAN, PBEsol, RPBE and optB86b-vdW put it from 9.17 to 10.35 eV, a spread of 12% of r²SCAN's value.", "in r²SCAN": {"guest's nearest atoms' distances, Å": {"Ti": [2.43, 2.48, 2.5], "Ta": [2.51, 2.51, 2.57], "N": [2.96, 2.99, 3.0, 3.03, 3.05, 3.06, 3.11, 3.12, 3.15]}, "guest's Bader charge, e": -0.96, "guest's Bader volume, Å³": 19.6, "guest's moment, μB": 0.0, "relaxation volume, Å³": 24.2, "those distances in the perfect crystal, Å": {"Ti": [2.14, 2.16, 2.16], "Ta": [2.16, 2.16, 2.19]}, "guest's distance from the site, Å": 0.11, "largest move of a host atom, Å": 0.42, "strain energy of the fixed cell, eV": 0.46, "atoms around the guest (x y z from it, Å)": "Ti 0.00 -0.20 2.42; Ti 0.05 2.46 -0.25; Ti -0.10 -2.49 -0.19; Ta 2.49 -0.11 -0.28; Ta -2.50 0.01 -0.28; Ta 0.00 -0.06 -2.56; N -0.02 2.13 2.05; N 2.19 -0.01 2.04; N -2.19 -0.06 2.04; N 0.03 -2.27 2.00; N 2.20 2.11 -0.13; N -2.17 2.15 -0.13; N -2.23 -2.17 -0.13; N 2.17 -2.24 -0.13; N 0.01 2.13 -2.32; N -0.02 -2.25 -2.28; N 2.15 -0.04 -2.39; N -2.16 -0.02 -2.38"}}, "added, as an interstitial": {"solution energy, eV": {"r²SCAN": 12.35, "PBEsol": 12.88, "RPBE": 11.92, "optB86b-vdW": 12.51}, "agreement": "r²SCAN, PBEsol, RPBE and optB86b-vdW put it from 11.92 to 12.88 eV, a spread of 8% of r²SCAN's value.", "in r²SCAN": {"form": "The guest is on a site of N, 0.42 Å from its centre. Empty or shared site: Ti (1.7 Å from the guest). An atom of Ti (2.5 Å from the guest) lies off the sites, 1.91 Å from an atom of N. An atom of N (2.7 Å from the guest) lies off the sites, 1.91 Å from an atom of Ti.", "guest's nearest atoms' distances, Å": {"Ti": [2.45, 2.49, 2.56], "Ta": [2.53, 2.58, 2.67], "N": [2.74, 2.95, 3.0, 3.02, 3.03, 3.04, 3.1, 3.15]}, "guest's Bader charge, e": -0.92, "guest's Bader volume, Å³": 20.1, "guest's moment, μB": 0.0, "relaxation volume, Å³": 34.8, "atoms around the guest (x y z from it, Å)": "Ti -0.55 0.56 -2.32; Ti 2.42 0.22 0.53; Ta -0.04 -2.46 0.59; Ti -2.52 -0.07 0.46; Ta -0.19 2.51 0.57; Ta -0.17 0.08 2.66; N 0.70 -0.87 -2.50; N 2.50 0.11 -1.56; N -0.28 -2.56 -1.54; N -0.17 2.43 -1.78; N 2.11 -2.13 0.47; N -2.44 0.11 -1.81; N 2.03 2.30 0.44; N -2.22 -2.18 0.48; N -2.31 2.20 0.46; N 2.06 0.06 2.58; Ta 2.03 -2.06 -1.71; N -0.10 -2.06 2.68; Ta 2.05 2.15 -1.75; N -2.30 0.07 2.58; N -0.09 2.21 2.67", "strain energy of the fixed cell, eV": 0.94}}}, "run_times": ["r²SCAN relaxation of the perfect supercell, in our DFT code (128 atoms): 82 s on 16 vCPUs (AMD EPYC).", "r²SCAN single points at the full cutoff, on the fine mesh with a search for lower electronic states, and on the coarse mesh, in our DFT code (128 atoms): 733 s on 32 vCPUs (AMD EPYC).", "single points in PBEsol, RPBE, optB86b-vdW, in our DFT code (128 atoms): 118 s on 8 vCPUs (AMD EPYC).", "relaxations of a reference crystal or molecule in each functional, in our DFT code, 10 runs (1 to 8 atoms): 5 to 110 s each on 8 vCPUs (AMD EPYC).", "a search for single sites' forms with the learned potential PET-OMat-S 1.0, which only proposes structures, 3 runs (128 atoms): 75 to 113 s each on 4 vCPUs (AMD EPYC).", "r²SCAN relaxations of one site, in our DFT code, 3 runs (128 atoms): 101 to 275 s each on 8 vCPUs (AMD EPYC 9755).", "r²SCAN single points at the full cutoff, on the fine mesh with a search for lower electronic states, and on the coarse mesh, in our DFT code, 11 runs (128 to 129 atoms): 44 to 72 s each on one H100.", "single points in PBEsol, RPBE, optB86b-vdW, in our DFT code, 4 runs (128 to 129 atoms): 11 to 44 s each on one H100.", "a search for forms and paths with the learned potential PET-OMat-S 1.0, which only proposes structures (129 atoms): 3,446 s on 8 vCPUs (AMD EPYC).", "a stretch of the search for the lowest path, which is many r²SCAN relaxations and elastic bands, in our DFT code (129 atoms): 650 s on one H100."]}